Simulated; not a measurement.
{"material": "F-43m AlP(110) on Fddd SrN₆(001)", "family": "junctions of semiconductors and insulators", "design": {"substrate": "SrN6", "film": "AlP", "fit": 1}, "method": "One abrupt interface between two stoichiometric slabs in vacuum, at 0 K, with the film strained to the substrate. Indices are on the axes of each space group's standard setting. Each crystal was relaxed beforehand in r²SCAN+rVV10 in VASP. The learned potential PET-MAD ranked its faces and endings, and with D3 chose the arrangement, and but for magnetic metals and some other magnets set the film's thinning and inner displacements and each slab's far face, which DFT holds as they are. r²SCAN+rVV10 in our DFT code (PAW, 480 eV, dipole correction) relaxed up to 6 Å on each side of the interface, and the same atoms of each slab alone, for up to three pairs of endings. The values are those of the pair with the highest work of separation less the cost of its two cuts, which is the potential's less what the bare slabs gain in DFT. Band edges are those of the unstrained bulk crystals in HSE06, plus any spin–orbit shift from r²SCAN in VASP, lined up by the atoms' potentials in each slab's middle, and followed to the interface along any field there.", "check_against_measurements": {"summary": "The valence offsets were compared with published measurements on 103 pairs, whatever face was measured, and the conduction offsets on 40, many of them derived from measured gaps. They were 0.91 and 0.93 eV off (root mean square). Half of the valence offsets were within 0.38 eV, but 19 missed by over 1 eV, and the worst by 3.9 eV. Sorted afterwards, those with a face that is said to be made neutral by a partly filled plane, or with a warning of a field, did no better than predicting no change, and those with a gap of over 6 eV were about 1.2 eV off. The work and the dipole are unchecked. About a fifth of the library was added after this comparison: most of its magnets, ordered alloys and semimetals, every crystal of over 24 atoms, and those with Pr, Nd or a noble gas.", "properties": {"valence offset": {"bar": "missed, with a mean error in a change of 0.92 eV, against a bar of 0.35 and 1.76 for predicting no change", "least_change_taken_as_resolved": "0.95 eV"}, "conduction offset": {"bar": "missed, with a mean error in a change of 0.70 eV, against a bar of 0.35 and 1.42 for predicting no change", "least_change_taken_as_resolved": "0.95 eV"}}}, "known_limit": "Our DFT code often warns that a k-mesh, which is shifted off Γ, lacks the crystal's symmetry. For 107 bulk crystals with that warning, the HSE06 gaps were within 0.1 eV of VASP's. Its effect on the slabs is untested.", "warnings": ["Nothing tests how far the two crystals would react in time, or whether this interface could be grown. Other faces, endings or oxygen contents can give very different values."], "caution": "Some of these results are doubtful; see the notes after them.", "substrate": {"formula": "SrN6", "space_group": "Fddd", "lattice_lengths_A": [6.105, 11.567, 11.611], "face": "(001)", "cells_in_the_ending": 1, "outer_planes_before_relaxing": "N₃, Sr at 1.5 Å, N₆ at 2.9 Å (the cut goes through a plane of N₆, and leaves it partly filled, with N₃)", "on_the_relaxed_bare_face": "each element's outermost atom lies at a depth of 0.0 Å for N and 1.6 Å for Sr", "hse06_gap_eV": 4.91, "r2scan_rvv10_gap_without_spin_orbit_coupling_eV": 4.04, "spin_orbit_coupling_included": true, "bare_ionisation_energy_eV": 8.05, "bare_electron_affinity_eV": 3.14}, "film": {"formula": "AlP", "space_group": "F-43m", "lattice_lengths_A": [5.464, 5.464, 5.464], "face": "(110)", "cells_in_the_ending": 1, "outer_planes_before_relaxing": "AlP, AlP at 1.9 Å", "on_the_relaxed_bare_face": "each element's outermost atom lies at a depth of 0.0 Å for P and 0.6 Å for Al", "note": "The lattice lengths are the unstrained crystal's, and the bare levels the strained film's.", "hse06_gap_eV": 2.27, "r2scan_rvv10_gap_without_spin_orbit_coupling_eV": 1.86, "spin_orbit_coupling_included": false, "bare_ionisation_energy_eV": 6.29, "bare_electron_affinity_eV": 4.03}, "fit": "5 cells of AlP(110) on 3 of SrN₆(001), with [1-1-2] along [110], in 105.9 Å² and 247 atoms; the film is strained by +2.8% and −2.3% in the plane and +0.3% along its normal", "values": {"valence_offset_eV": 2.28, "conduction_offset_eV": -0.37, "work_of_separation_J_per_m2": 0.78, "shortest_distance_across_A": 1.97, "interface_dipole_eV": 0.52, "alignment": "straddling (type I), with the lower conduction edge in AlP and the higher valence edge in AlP"}, "standard_errors": {"work_of_separation_J_per_m2": 0.02, "valence_offset_eV": 0.08, "conduction_offset_eV": 0.08, "interface_dipole_eV": 0.17, "shortest_distance_across_A": 0.03}, "definitions": {"valence_offset_eV": "The film's valence edge less the substrate's.", "conduction_offset_eV": "The film's conduction edge less the substrate's.", "work_of_separation_J_per_m2": "The energy to part the interface into two relaxed slabs, with the film still strained.", "shortest_distance_across_A": "The shortest distance between an atom of the substrate and one of the film.", "interface_dipole_eV": "How far joining raises the film's levels against the substrate's, from where a common vacuum level puts them.", "standard_errors": "Rough allowances for tied endings, a field in a slab, charge in r²SCAN's bands or a semimetal's gap on the k-mesh. They aren't statistical, and leave out the method's own error."}, "search": ["the learned potential PET-MAD, with D3's dispersion, relaxed 32 placings of 2 pairs of endings, and has a work of separation of 0.74 J/m² for this one", "SrN₆ ends, before relaxing and in one cell of its face, in N₃, Sr at 1.5 Å, N₆ at 2.9 Å (the cut goes through a plane of N₆, and leaves it partly filled, with N₃)", "AlP ends, before relaxing and in one cell of its face, in AlP, AlP at 1.9 Å"], "other_endings": ["in the same DFT with SrN₆ ending in another arrangement of the same planes, which ranks 0.01 J/m² behind: valence offset +2.12 eV, conduction offset −0.53 eV, dipole +0.86 eV and work of separation 0.81 J/m², with a bare ionisation energy of 7.55 eV for SrN₆ and Al–N nearest across (its joined cell's furthest atom, of N, moved 2.67 Å; less sure, for a rearranged joined cell)", "another pair of endings ties with the first, in this ranking or in the potential's alone, so its values could have come first"], "bonding": "shortest distance across 1.97 Å (Al–N, the film's atom first); contacts within 1.17 times their covalent radii and 0.7 Å of both atoms' shortest: Al–N 4.7 per nm² at 1.97–2.17 Å, P–Sr 3.8 per nm² at 3.01–3.33 Å", "structure": {"cell_A": [[3.052, 5.784, 0.0], [-15.262, 5.784, 0.0], [0.0, 0.0, 53.76]], "symbols": "N N N Sr N N N N N N Sr N N N N N N Sr N N N N N N Sr N N N N N N Sr N N N N N N Sr N N N N N N Sr N N N N N N Sr N N N N N N Sr N N N N N N Sr N N N N N N Sr N N N N N N Sr N N N N N N Sr N N N N N N Sr N N N N N N Sr N N N N N N Sr N N N N N N Sr N N N N N N Sr N N N N N N Sr N N N N N N Sr N N N N N N Sr N N N Al P Al P Al P Al P Al P Al P Al P Al P Al P Al P Al P Al P Al P Al P Al P Al P Al P Al P Al P Al P Al P Al P Al P Al P Al P Al P Al P Al P Al P Al P Al P Al P Al P Al P Al P Al P Al P Al P Al P Al P Al P Al P Al P Al P Al P Al P Al P Al P Al P Al P", "substrate_atoms": 147, "positions_from_the_learned_potential_A": [[-6.11, 5.76, 7.18], [-13.38, 5.6, 7.18], [-4.96, 5.92, 7.18], [-3.06, 5.79, 8.79], [-7.0, 6.54, 10.22], [-11.32, 5.03, 10.23], [-6.11, 5.79, 10.24], [-7.63, 2.9, 10.11], [-9.76, 7.97, 10.12], [-8.56, 3.61, 10.12], [-7.63, 8.68, 11.67], [-9.79, 9.45, 13.1], [-5.47, 7.9, 13.1], [-4.58, 8.68, 13.11], [-3.05, 5.78, 13.11], [-10.05, 5.01, 13.13], [-8.27, 6.56, 13.13], [-6.1, 5.78, 14.57], [-3.94, 6.56, 16.0], [-11.32, 10.8, 16.0], [-3.05, 5.78, 16.02], [-7.63, 8.68, 16.02], [-6.74, 7.9, 16.03], [-8.52, 9.45, 16.03], [-4.58, 8.68, 17.47], [-6.74, 9.45, 18.9], [-8.52, 7.9, 18.9], [-7.63, 8.68, 18.92], [-6.1, 5.78, 18.92], [-13.1, 5.01, 18.94], [-5.22, 6.56, 18.94], [-3.05, 5.78, 20.37], [-6.99, 6.56, 21.81], [-11.32, 5.01, 21.81], [-6.1, 5.78, 21.82], [-4.58, 8.68, 21.82], [-9.8, 7.9, 21.84], [-8.52, 3.66, 21.84], [-7.63, 8.66, 23.18], [-9.87, 9.43, 24.44], [-5.54, 7.92, 24.89], [-4.63, 8.65, 24.89], [-3.07, 5.79, 24.79], [-9.99, 4.96, 24.73], [-8.24, 6.49, 24.57], [-6.27, 5.79, 26.17], [-3.47, 7.76, 27.61], [-11.15, 10.6, 27.46], [-8.91, 7.55, 27.25], [-12.22, 5.76, 7.18], [-1.17, 5.6, 7.18], [-11.06, 5.92, 7.18], [-9.16, 5.79, 8.79], [-13.1, 6.54, 10.22], [0.89, 5.03, 10.23], [-12.21, 5.79, 10.24], [-10.69, 8.68, 10.11], [-0.6, 2.19, 10.12], [-11.61, 9.4, 10.12], [1.52, 2.89, 11.67], [-0.64, 3.66, 13.1], [-11.57, 7.9, 13.1], [-10.68, 8.68, 13.11], [-9.16, 5.78, 13.11], [2.16, 5.01, 13.13], [-14.37, 6.56, 13.13], [-12.21, 5.78, 14.57], [-10.05, 6.56, 16.0], [-2.16, 5.01, 16.0], [-9.16, 5.78, 16.02], [1.53, 2.89, 16.02], [-12.85, 7.9, 16.03], [0.64, 3.66, 16.03], [-10.68, 8.68, 17.47], [-12.85, 9.45, 18.9], [0.64, 2.12, 18.9], [1.53, 2.89, 18.92], [-12.21, 5.78, 18.92], [-0.89, 5.01, 18.94], [-11.32, 6.56, 18.94], [-9.16, 5.78, 20.37], [-13.1, 6.56, 21.81], [0.89, 5.01, 21.81], [-12.21, 5.78, 21.82], [-10.68, 8.68, 21.82], [-0.64, 2.12, 21.84], [-11.57, 9.45, 21.84], [1.51, 2.9, 23.27], [-0.57, 3.6, 24.97], [-11.59, 7.88, 24.77], [-10.72, 8.66, 24.61], [-9.11, 5.73, 24.64], [2.12, 5.09, 24.78], [-14.3, 6.46, 24.71], [-12.13, 5.59, 26.0], [-9.13, 8.62, 26.98], [-2.34, 5.71, 27.64], [-14.76, 5.85, 27.54], [-0.01, 5.76, 7.18], [-7.27, 5.6, 7.18], [1.15, 5.92, 7.18], [-0.01, 0.01, 8.79], [-0.9, 6.54, 10.22], [-5.21, 5.03, 10.23], [-0.0, 5.79, 10.24], [-1.53, 2.9, 10.11], [-3.66, 7.97, 10.12], [-2.45, 3.61, 10.12], [-4.58, 2.89, 11.67], [-6.74, 3.66, 13.1], [-2.41, 2.12, 13.1], [-1.53, 2.89, 13.11], [3.05, 5.78, 13.11], [-3.94, 5.01, 13.13], [-2.16, 6.56, 13.13], [-0.0, 5.78, 14.57], [-0.89, 0.77, 16.0], [-8.27, 5.01, 16.0], [3.05, 5.78, 16.02], [-4.58, 2.89, 16.02], [-3.69, 2.12, 16.03], [-5.47, 3.66, 16.03], [-1.53, 2.89, 17.47], [-3.69, 3.66, 18.9], [-5.47, 2.12, 18.9], [-4.58, 2.89, 18.92], [-0.0, 5.78, 18.92], [-6.99, 5.01, 18.94], [0.89, 6.56, 18.94], [3.05, 5.78, 20.37], [-0.89, 6.56, 21.81], [-5.22, 5.01, 21.81], [-0.0, 5.78, 21.82], [-1.53, 2.89, 21.82], [-3.69, 7.9, 21.84], [-2.41, 3.66, 21.84], [-4.57, 2.89, 23.29], [-6.77, 3.6, 24.86], [-2.45, 2.2, 24.91], [-1.51, 2.9, 24.95], [-15.25, 5.78, 24.72], [-4.02, 5.1, 24.87], [-2.13, 6.48, 24.76], [0.04, 5.81, 26.28], [-0.08, 1.1, 27.6], [-8.64, 6.41, 27.52], [-2.88, 6.76, 27.61], [0.1, 3.82, 45.99], [0.06, 1.58, 46.58], [-1.05, 1.09, 44.56], [1.71, 4.54, 44.46], [0.45, 3.98, 42.52], [0.16, 1.64, 42.56], [-1.06, 1.1, 40.61], [1.71, 4.54, 40.61], [0.47, 3.99, 38.67], [0.18, 1.65, 38.67], [-1.06, 1.1, 36.73], [1.71, 4.54, 36.73], [0.47, 3.99, 34.8], [0.18, 1.65, 34.8], [-1.06, 1.07, 32.88], [1.7, 4.52, 32.87], [0.38, 3.94, 30.96], [0.21, 1.6, 30.98], [-1.26, 1.0, 29.28], [1.4, 4.47, 28.98], [-1.73, 7.29, 45.99], [-1.78, 5.05, 46.58], [-2.88, 4.56, 44.56], [-3.17, 2.22, 44.46], [-1.38, 7.45, 42.52], [-1.67, 5.11, 42.56], [-2.89, 4.57, 40.61], [-3.17, 2.23, 40.61], [-4.42, 1.68, 38.67], [-1.65, 5.12, 38.67], [-2.89, 4.57, 36.73], [-3.17, 2.23, 36.73], [-4.42, 1.68, 34.8], [-1.65, 5.12, 34.8], [-2.92, 4.57, 32.88], [-3.16, 2.22, 32.86], [-4.33, 1.69, 30.85], [-1.69, 5.15, 30.96], [-3.11, 4.53, 29.18], [-3.17, 2.23, 28.82], [-8.45, 8.44, 45.99], [-8.49, 6.21, 46.58], [-9.6, 5.71, 44.56], [-6.84, 9.16, 44.46], [-8.09, 8.61, 42.52], [-8.39, 6.27, 42.56], [-9.61, 5.72, 40.61], [-6.84, 9.17, 40.61], [-8.08, 8.62, 38.67], [-8.36, 6.28, 38.67], [-9.61, 5.72, 36.73], [-6.84, 9.17, 36.73], [-8.08, 8.62, 34.8], [-8.36, 6.28, 34.8], [-9.63, 5.75, 32.86], [-6.85, 9.19, 32.87], [-7.99, 8.67, 30.83], [-8.36, 6.35, 30.98], [-9.62, 5.72, 29.08], [-6.73, 9.18, 28.9], [-6.61, 4.97, 45.99], [-6.66, 2.74, 46.58], [-4.71, 8.03, 44.56], [-5.0, 5.69, 44.46], [-6.26, 5.14, 42.52], [-6.55, 2.8, 42.56], [-4.72, 8.04, 40.61], [-5.01, 5.7, 40.61], [-6.25, 5.15, 38.67], [-6.53, 2.81, 38.67], [-4.72, 8.04, 36.73], [-5.01, 5.7, 36.73], [-6.25, 5.15, 34.8], [-6.53, 2.81, 34.8], [-4.74, 8.01, 32.88], [-5.02, 5.67, 32.88], [-6.33, 5.1, 30.98], [-6.48, 2.74, 30.99], [-4.85, 7.89, 29.25], [-5.21, 5.59, 29.03], [-13.33, 6.13, 45.99], [-10.32, 9.68, 46.58], [-11.43, 9.18, 44.56], [-11.72, 6.85, 44.46], [-12.98, 6.3, 42.52], [-10.22, 9.74, 42.56], [-11.44, 9.19, 40.61], [-11.72, 6.86, 40.61], [-12.96, 6.3, 38.67], [-10.19, 9.75, 38.67], [-11.44, 9.19, 36.73], [-11.72, 6.86, 36.73], [-12.96, 6.3, 34.8], [-10.19, 9.75, 34.8], [-11.4, 9.22, 32.81], [-11.74, 6.87, 32.84], [-12.9, 6.31, 30.81], [-10.18, 9.76, 30.83], [-11.74, 9.21, 29.09], [-11.73, 6.86, 28.81]], "relaxed_positions_A": [[-6.11, 5.76, 7.18], [-13.38, 5.6, 7.18], [-4.96, 5.92, 7.18], [-3.06, 5.79, 8.79], [-7.0, 6.54, 10.22], [-11.32, 5.03, 10.23], [-6.11, 5.79, 10.24], [-7.63, 2.9, 10.11], [-9.76, 7.97, 10.12], [-8.56, 3.61, 10.12], [-7.63, 8.68, 11.67], [-9.79, 9.45, 13.1], [-5.47, 7.9, 13.1], [-4.58, 8.68, 13.11], [-3.05, 5.78, 13.11], [-10.05, 5.01, 13.13], [-8.27, 6.56, 13.13], [-6.1, 5.78, 14.57], [-3.94, 6.56, 16.0], [-11.32, 10.8, 16.0], [-3.05, 5.78, 16.02], [-7.63, 8.68, 16.02], [-6.74, 7.9, 16.03], [-8.52, 9.45, 16.03], [-4.58, 8.68, 17.47], [-6.74, 9.45, 18.9], [-8.52, 7.9, 18.9], [-7.63, 8.68, 18.92], [-6.1, 5.78, 18.92], [-13.1, 5.01, 18.94], [-5.22, 6.56, 18.94], [-3.05, 5.78, 20.37], [-6.99, 6.56, 21.81], [-11.32, 5.01, 21.81], [-6.1, 5.78, 21.82], [-4.58, 8.68, 21.82], [-9.8, 7.9, 21.84], [-8.52, 3.66, 21.84], [-7.64, 8.66, 23.2], [-9.91, 9.47, 24.42], [-5.54, 7.87, 24.82], [-4.64, 8.63, 24.82], [-3.1, 5.77, 24.76], [-9.98, 4.92, 24.68], [-8.27, 6.51, 24.52], [-6.31, 5.77, 26.19], [-3.48, 7.79, 27.54], [-11.13, 10.61, 27.52], [-8.9, 7.56, 27.17], [-12.22, 5.76, 7.18], [-1.17, 5.6, 7.18], [-11.06, 5.92, 7.18], [-9.16, 5.79, 8.79], [-13.1, 6.54, 10.22], [0.89, 5.03, 10.23], [-12.21, 5.79, 10.24], [-10.69, 8.68, 10.11], [-0.6, 2.19, 10.12], [-11.61, 9.4, 10.12], [1.52, 2.89, 11.67], [-0.64, 3.66, 13.1], [-11.57, 7.9, 13.1], [-10.68, 8.68, 13.11], [-9.16, 5.78, 13.11], [2.16, 5.01, 13.13], [-14.37, 6.56, 13.13], [-12.21, 5.78, 14.57], [-10.05, 6.56, 16.0], [-2.16, 5.01, 16.0], [-9.16, 5.78, 16.02], [1.53, 2.89, 16.02], [-12.85, 7.9, 16.03], [0.64, 3.66, 16.03], [-10.68, 8.68, 17.47], [-12.85, 9.45, 18.9], [0.64, 2.12, 18.9], [1.53, 2.89, 18.92], [-12.21, 5.78, 18.92], [-0.89, 5.01, 18.94], [-11.32, 6.56, 18.94], [-9.16, 5.78, 20.37], [-13.1, 6.56, 21.81], [0.89, 5.01, 21.81], [-12.21, 5.78, 21.82], [-10.68, 8.68, 21.82], [-0.64, 2.12, 21.84], [-11.57, 9.45, 21.84], [1.53, 2.88, 23.33], [-0.6, 3.61, 24.93], [-11.54, 7.83, 24.78], [-10.72, 8.65, 24.61], [-9.13, 5.72, 24.59], [2.15, 5.04, 24.79], [-14.29, 6.45, 24.69], [-12.06, 5.51, 26.11], [-9.1, 8.64, 26.87], [-2.33, 5.75, 27.61], [-14.74, 5.86, 27.5], [-0.01, 5.76, 7.18], [-7.27, 5.6, 7.18], [1.15, 5.92, 7.18], [-0.01, 0.01, 8.79], [-0.9, 6.54, 10.22], [-5.21, 5.03, 10.23], [-0.0, 5.79, 10.24], [-1.53, 2.9, 10.11], [-3.66, 7.97, 10.12], [-2.45, 3.61, 10.12], [-4.58, 2.89, 11.67], [-6.74, 3.66, 13.1], [-2.41, 2.12, 13.1], [-1.53, 2.89, 13.11], [3.05, 5.78, 13.11], [-3.94, 5.01, 13.13], [-2.16, 6.56, 13.13], [0.0, 5.78, 14.57], [-0.89, 0.77, 16.0], [-8.27, 5.01, 16.0], [3.05, 5.78, 16.02], [-4.58, 2.89, 16.02], [-3.69, 2.12, 16.03], [-5.47, 3.66, 16.03], [-1.53, 2.89, 17.47], [-3.69, 3.66, 18.9], [-5.47, 2.12, 18.9], [-4.58, 2.89, 18.92], [0.0, 5.78, 18.92], [-6.99, 5.01, 18.94], [0.89, 6.56, 18.94], [3.05, 5.78, 20.37], [-0.89, 6.56, 21.81], [-5.22, 5.01, 21.81], [0.0, 5.78, 21.82], [-1.53, 2.89, 21.82], [-3.69, 7.9, 21.84], [-2.41, 3.66, 21.84], [-4.58, 2.89, 23.32], [-6.8, 3.6, 24.8], [-2.43, 2.15, 24.85], [-1.52, 2.88, 24.9], [-15.23, 5.75, 24.72], [-4.03, 5.06, 24.86], [-2.16, 6.47, 24.69], [0.04, 5.8, 26.33], [-0.12, 1.05, 27.54], [-8.65, 6.42, 27.5], [-2.87, 6.8, 27.54], [0.1, 3.87, 45.97], [0.06, 1.64, 46.57], [-1.05, 1.14, 44.54], [1.71, 4.59, 44.45], [0.45, 4.04, 42.51], [0.16, 1.7, 42.54], [-1.06, 1.15, 40.59], [1.71, 4.6, 40.59], [0.47, 4.04, 38.66], [0.19, 1.71, 38.66], [-1.06, 1.15, 36.72], [1.71, 4.6, 36.72], [0.47, 4.04, 34.78], [0.19, 1.71, 34.78], [-1.06, 1.12, 32.87], [1.7, 4.57, 32.84], [0.38, 4.01, 30.94], [0.21, 1.66, 30.96], [-1.28, 1.04, 29.28], [1.38, 4.51, 28.93], [-1.73, 7.34, 45.97], [-1.77, 5.11, 46.57], [-2.88, 4.61, 44.54], [-3.17, 2.28, 44.45], [-1.38, 7.51, 42.51], [-1.67, 5.17, 42.54], [-2.89, 4.62, 40.59], [-3.17, 2.28, 40.59], [-4.42, 1.73, 38.66], [-1.65, 5.18, 38.66], [-2.89, 4.62, 36.72], [-3.17, 2.28, 36.72], [-4.42, 1.73, 34.78], [-1.65, 5.18, 34.78], [-2.91, 4.62, 32.87], [-3.17, 2.27, 32.82], [-4.35, 1.74, 30.82], [-1.69, 5.19, 30.93], [-3.1, 4.58, 29.14], [-3.19, 2.27, 28.77], [-8.44, 8.5, 45.97], [-8.49, 6.27, 46.57], [-9.6, 5.77, 44.54], [-6.83, 9.22, 44.45], [-8.09, 8.67, 42.51], [-8.38, 6.32, 42.54], [-9.6, 5.78, 40.59], [-6.84, 9.22, 40.59], [-8.08, 8.67, 38.66], [-8.36, 6.33, 38.66], [-9.6, 5.78, 36.72], [-6.84, 9.22, 36.72], [-8.08, 8.67, 34.78], [-8.36, 6.33, 34.78], [-9.62, 5.8, 32.86], [-6.85, 9.24, 32.82], [-7.99, 8.73, 30.77], [-8.35, 6.39, 30.96], [-9.61, 5.77, 29.1], [-6.75, 9.24, 28.8], [-6.61, 5.03, 45.97], [-6.66, 2.8, 46.57], [-4.71, 8.08, 44.54], [-5.0, 5.75, 44.45], [-6.26, 5.2, 42.51], [-6.55, 2.85, 42.54], [-4.72, 8.09, 40.59], [-5.0, 5.75, 40.59], [-6.25, 5.2, 38.66], [-6.53, 2.86, 38.66], [-4.72, 8.09, 36.72], [-5.0, 5.75, 36.72], [-6.25, 5.2, 34.78], [-6.53, 2.86, 34.78], [-4.74, 8.08, 32.87], [-5.02, 5.74, 32.86], [-6.32, 5.16, 30.96], [-6.49, 2.81, 30.95], [-4.86, 7.94, 29.22], [-5.21, 5.62, 28.99], [-13.33, 6.18, 45.97], [-10.32, 9.74, 46.57], [-11.43, 9.24, 44.54], [-11.72, 6.9, 44.45], [-12.98, 6.35, 42.51], [-10.22, 9.79, 42.54], [-11.44, 9.25, 40.59], [-11.72, 6.91, 40.59], [-12.96, 6.36, 38.66], [-10.19, 9.8, 38.66], [-11.44, 9.25, 36.72], [-11.72, 6.91, 36.72], [-12.96, 6.36, 34.78], [-10.19, 9.8, 34.78], [-11.4, 9.26, 32.8], [-11.73, 6.92, 32.82], [-12.89, 6.38, 30.81], [-10.18, 9.83, 30.81], [-11.73, 9.29, 29.08], [-11.7, 6.95, 28.82]], "largest_force_eV_per_A": 0.055}, "notes_on_the_results": {"warnings": ["SrN₆'s bare levels, and so the dipole, are those of its partly filled plane, and may be far from a real surface's. So may the line-up, where the crystals hardly bond.", "The joined cell has rearranged, moving an atom of N in SrN₆ by 2.4 Å, and another search could end elsewhere."]}, "run_times": ["structure search with the learned potential PET-MAD and D3 (247 atoms): 909 s on 16 vCPUs (AMD EPYC).", "r²SCAN+rVV10 potentials and edges of a bulk crystal in our DFT code, 2 runs (2 to 14 atoms): 7 to 12 s each on 16 vCPUs (AMD EPYC).", "HSE06 band edges of a bulk crystal in our DFT code, 2 runs (2 to 14 atoms): 4 to 13 s each on 16 vCPUs (AMD EPYC).", "r²SCAN+rVV10 relaxation of a slab in our DFT code, 5 runs (100 to 247 atoms): 89 to 1,962 s each on 16 vCPUs (AMD EPYC, Intel Xeon).", "r²SCAN+rVV10 single point of a slab in our DFT code, 5 runs (100 to 247 atoms): 39 to 397 s each on 16 vCPUs (Intel Xeon)."]}